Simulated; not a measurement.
{"property": "how strain changes a point defect's energies", "host": "4H-SiC", "formula": "SiC", "defect": "B on a site of C paired with Si on a site of C", "symbol": "B_C–Si_C", "method": "Plane-wave PAW DFT, in a supercell of 400 sites with one k-point at Γ, Gaussian smearing of 0.01 eV and no symmetry, at 0 K and without vibrations, dispersion or spin–orbit coupling. Each charge starts from its own lowest site, structure and spin, which a search of many sites, rebonded shapes and random moves had found in r²SCAN and HSE06, without strain and with an older build. HSE06 relaxed the atoms to 0.005 eV/Å without strain, and to 0.01 at each strain of the series. DD-r²SCAN and r²SCAN each moved the atoms again, without strain. Each method has its own lattice and elastic constants, and its cutoff's middle is 390 eV in HSE06, 450 eV in DD-r²SCAN and 450 eV in r²SCAN. DD-r²SCAN is a dielectric-dependent global hybrid on r²SCAN, whose 15.1% of exact exchange is the inverse of r²SCAN's optical permittivity. G₀W₀ gives only the slope of the host's gap, on r²SCAN's orbitals and lattice and among 6×6×2 k-points. Each relaxed cell was searched for lower electronic states, with an open shell's net spin held. A strained one starts from the unstrained structure and magnetic order, so another form may come lower under strain. Dipoles come from the stress less the perfect supercell's, averaged over the defect's own symmetry. Charged formation energies have Kumagai and Oba's correction, with r²SCAN's static permittivity and its slope in the strain. Their dipoles take the band edge's own slope, in place of the program's estimated offset.", "known_error": "Against measurements, and as a share of their mean size, HSE06 missed the volumes of 12 dopants in Si, Ge, GaAs and diamond by 20% on average, the pressure shifts of 16 levels in Si, Ge, GaAs and InP by 19%, and the traceless dipoles of 6 defects in Si and diamond by 26%, with every clear sign right. Most of those levels' shifts are largely the band's own. No other host was checked, and so no oxide or nitride.", "definitions": "Strain and stress are positive in tension. The conventional cell's a lies along x and its b in the plane of x and y, and tensors are listed as xx, yy, zz, yz, xz and xy. The elastic dipole is minus the formation energy's slope in the strain, with the atoms' chemical potentials fixed. The relaxation volume is that energy's slope in the pressure, where 1 Å³ is 6.24 meV/GPa. It's the crystal's change of volume at a fixed number of sites. An atom's listed neighbours are only its nearest, and may leave out bonds that are over about a tenth longer. A charged defect's values depend on where its electrons go, and have the Fermi level tied to the valence band's top unless they name the conduction band. Where a strain splits either edge, dipoles and slopes take its mean, while the series takes the highest valence state and the lowest conduction one. Under biaxial strain the crystal is a film on the named plane with a free face, and under uniaxial stress a bar along the named direction with free sides, both by linear elasticity. Slopes are for the printed orientation under each equivalent plane or direction. The series takes at each sign the one that lowers the energy most, as if the defect could turn. Each charge is oriented and turned by itself, so the difference of two charges' printed slopes needn't be a level's. The values hold only for the printed form and its copies under the host's symmetry. Any form on an unlike site or along an unlike bond (basal instead of along c, or the reverse) wasn't strained, though it can lie close in energy and have slopes of the other sign.", "notes": [], "host_crystal": {"space_group": "P6_3mc", "a_b_c_Å": {"HSE06": [3.073, 3.073, 10.056], "DD-r²SCAN": [3.069, 3.069, 10.048], "r²SCAN": [3.078, 3.078, 10.077]}, "volume_per_atom_Å3": {"HSE06": 10.28, "DD-r²SCAN": 10.25, "r²SCAN": 10.33}, "bulk_modulus_GPa": {"HSE06": 233, "DD-r²SCAN": 235, "r²SCAN": 227}, "elastic_constants_in_HSE06_GPa": {"C11": 528, "C12": 115, "C13": 58, "C33": 577, "C44": 171, "C66": 207}, "band_gap_eV": {"HSE06": 3.15, "DD-r²SCAN": 3.51, "r²SCAN": 2.61}, "gap_under_pressure_meV_per_GPa": {"HSE06": 2.4, "DD-r²SCAN": 3.0, "r²SCAN": 2.2, "G₀W₀": 4.4}, "dipole_to_add_per_unit_charge_for_the_conduction_band_in_HSE06_eV": [-2.6, -2.6, 6.7, 0.0, 0.0, 0.0]}, "states": [{"charge": 1, "net_spin_μB": 0, "structure_in_HSE06": {"point_group_within_0.1_Å": "1", "in_words": "One B has 3 Si at 1.92 to 1.96 Å and 1 Si at 2.16 Å, and lies 0.27 Å from a site of C, which in the perfect crystal has 4 neighbours at a mean 1.88 Å. One Si has 4 Si at 2.17 to 2.33 Å and 1 B at 2.50 Å, and lies 0.34 Å from a site of C, which in the perfect crystal has 4 neighbours at a mean 1.88 Å. The host's other largest moves are Si by 0.53 Å, Si by 0.34 Å and Si by 0.31 Å.", "nearest_atoms_Å": ["Si -0.62 -1.08 -0.01", "B 0.62 1.08 0.01", "Si -1.03 0.87 0.95", "Si 2.30 0.37 0.74", "Si 0.68 1.31 -1.94", "Si 0.62 3.12 0.73", "Si -0.83 -1.30 -2.16", "Si 0.95 -2.33 0.80", "Si -2.51 -2.20 0.77"]}, "elastic_dipole_eV": {"HSE06": [28.1, 11.8, 33.1, 0.1, 0.2, -14.7], "DD-r²SCAN": [29.1, 12.5, 33.8, 0.1, 0.1, -14.8], "r²SCAN": [29.1, 13.4, 32.9, -0.1, 0.1, -13.4]}, "relaxation_volume_Å3": {"HSE06": 16.8, "DD-r²SCAN": 17.2, "r²SCAN": 17.8}, "relaxation_volume_with_the_Fermi_level_at_the_conduction_band_Å3": {"HSE06": 17.2, "DD-r²SCAN": 17.7, "r²SCAN": 18.2}, "slopes_of_the_formation_energy": {"meV_per_%_of_biaxial_strain": {"(0 0 1)": {"HSE06": -333, "DD-r²SCAN": -354, "r²SCAN": -367}}, "meV_per_%_of_strain_under_uniaxial_stress": {"[1 0 0]": {"HSE06": -231, "DD-r²SCAN": -241, "r²SCAN": -241}, "[1 1 0]": {"HSE06": 72, "DD-r²SCAN": 62, "r²SCAN": 39}, "[0 1 0]": {"HSE06": -237, "DD-r²SCAN": -245, "r²SCAN": -239}}}}, {"charge": 0, "net_spin_μB": 1, "structure_in_HSE06": {"point_group_within_0.04_Å": "1", "in_words": "One B has 4 Si at 1.92 to 1.97 Å, and lies on a site of C, which in the perfect crystal has 4 neighbours at a mean 1.88 Å. One Si has 4 Si at 2.16 to 2.20 Å, and lies on a site of C, which in the perfect crystal has 4 neighbours at a mean 1.88 Å. The host's other largest moves are Si by 0.37 Å and Si by 0.31 Å. The largest moments, in μB, are 0.17 on B, 0.16 on Si and 0.13 on Si.", "nearest_atoms_Å": ["Si -0.75 -1.27 0.00", "B 0.75 1.27 0.00", "Si -0.91 0.75 0.83", "Si 2.32 0.39 0.69", "Si 0.72 1.31 -1.93", "Si 0.70 3.12 0.69", "Si -0.80 -1.33 -2.16", "Si 0.96 -2.35 0.76", "Si -2.54 -2.31 0.75"]}, "elastic_dipole_eV": {"HSE06": [29.1, 20.6, 33.2, -0.3, 0.1, -6.5], "DD-r²SCAN": [29.7, 21.2, 33.9, -0.3, 0.0, -6.6], "r²SCAN": [29.0, 20.8, 32.9, -0.3, 0.1, -6.2]}, "relaxation_volume_Å3": {"HSE06": 19.1, "DD-r²SCAN": 19.3, "r²SCAN": 19.5}, "slopes_of_the_formation_energy": {"meV_per_%_of_biaxial_strain": {"(0 0 1)": {"HSE06": -431, "DD-r²SCAN": -447, "r²SCAN": -440}}, "meV_per_%_of_strain_under_uniaxial_stress": {"[1 0 0]": {"HSE06": -222, "DD-r²SCAN": -230, "r²SCAN": -225}, "[1 1 0]": {"HSE06": -77, "DD-r²SCAN": -84, "r²SCAN": -87}, "[0 1 0]": {"HSE06": -213, "DD-r²SCAN": -222, "r²SCAN": -216}}}}, {"charge": -1, "net_spin_μB": 0, "structure_in_HSE06": {"point_group_within_0.1_Å": "1", "in_words": "One B has 4 Si at 1.89 to 1.92 Å, and lies on a site of C, which in the perfect crystal has 4 neighbours at a mean 1.88 Å. One Si has 4 Si at 2.14 to 2.15 Å, and lies on a site of C, which in the perfect crystal has 4 neighbours at a mean 1.88 Å.", "nearest_atoms_Å": ["Si -0.79 -1.34 -0.01", "B 0.79 1.34 0.01", "Si 0.78 3.12 0.64", "Si 2.31 0.40 0.65", "Si -0.83 0.67 0.75", "Si 0.75 1.30 -1.91", "Si -2.52 -2.38 0.71", "Si -0.78 -1.36 -2.16", "Si 0.96 -2.36 0.72"]}, "Bader_charges_and_volumes_in_HSE06": "B -2.84 e and 16.9 Å³; Si +1.78 e and 8.0 Å³", "elastic_dipole_eV": {"HSE06": [28.5, 27.9, 33.4, 0.0, 0.3, -0.6], "DD-r²SCAN": [29.1, 28.5, 34.1, 0.0, 0.3, -0.6], "r²SCAN": [28.1, 27.6, 33.1, 0.0, 0.2, -0.6]}, "relaxation_volume_Å3": {"HSE06": 20.6, "DD-r²SCAN": 20.9, "r²SCAN": 20.9}, "relaxation_volume_with_the_Fermi_level_at_the_conduction_band_Å3": {"HSE06": 20.3, "DD-r²SCAN": 20.4, "r²SCAN": 20.6}, "slopes_of_the_formation_energy": {"meV_per_%_of_biaxial_strain": {"(0 0 1)": {"HSE06": -497, "DD-r²SCAN": -514, "r²SCAN": -498}}, "meV_per_%_of_strain_under_uniaxial_stress": {"[1 0 0]": {"HSE06": -200, "DD-r²SCAN": -208, "r²SCAN": -203}, "[1 1 0]": {"HSE06": -189, "DD-r²SCAN": -197, "r²SCAN": -192}, "[0 1 0]": {"HSE06": -201, "DD-r²SCAN": -209, "r²SCAN": -203}}}}], "levels": [{"transition": "(+1/0)", "above_the_valence_band_eV": {"HSE06": 1.07, "DD-r²SCAN": 1.12, "r²SCAN": 0.65}, "growth_of_its_distance_from_the_valence_band_meV_per_GPa": {"HSE06": 14, "DD-r²SCAN": 13, "r²SCAN": 11}, "growth_of_its_distance_from_the_conduction_band_meV_per_GPa": {"HSE06": -12, "DD-r²SCAN": -10, "r²SCAN": -8}}, {"transition": "(0/-1)", "above_the_valence_band_eV": {"HSE06": 1.48, "DD-r²SCAN": 1.63, "r²SCAN": 1.16}, "growth_of_its_distance_from_the_valence_band_meV_per_GPa": {"HSE06": 10, "DD-r²SCAN": 10, "r²SCAN": 9}, "growth_of_its_distance_from_the_conduction_band_meV_per_GPa": {"HSE06": -7, "DD-r²SCAN": -7, "r²SCAN": -7}}], "agreement_of_the_methods": "Each of the defect's volumes and slopes has 3 methods. Of the 21 that aren't close to zero, they agree on every sign, and their range is a median 4% of the largest size. They agree on the order of the charges' volumes.", "series_in_HSE06": {"hydrostatic_pressure": {"volume_change_%": [-1.5, 0.0, 1.5], "pressure_GPa": [3.6, 0.0, -3.38], "band_gap_eV": [3.154, 3.146, 3.137], "charge_+1": {"change_in_formation_energy_meV": [367, 0, -364], "the_same_at_the_conduction_band_meV": [375, 0, -373], "mean_distance_from_B_to_its_3_nearest_Si_Å": [1.938, 1.946, 1.954], "mean_distance_from_Si_to_its_4_nearest_Si_Å": [2.214, 2.221, 2.229]}, "charge_0": {"change_in_formation_energy_meV": [419, 0, -411], "mean_distance_from_B_to_its_4_nearest_Si_Å": [1.93, 1.94, 1.95], "mean_distance_from_Si_to_its_4_nearest_Si_Å": [2.167, 2.176, 2.185]}, "charge_-1": {"change_in_formation_energy_meV": [454, 0, -445], "mean_distance_from_B_to_its_4_nearest_Si_Å": [1.895, 1.904, 1.914], "mean_distance_from_Si_to_its_4_nearest_Si_Å": [2.14, 2.149, 2.158]}, "(+1/0)_above_the_valence_band_eV": [1.12, 1.068, 1.021], "(0/-1)_above_the_valence_band_eV": [1.515, 1.48, 1.446]}, "biaxial_strain_on_(0 0 1)": {"strain_%": [-2.0, -1.0, 0.0, 1.0, 2.0], "stress_GPa": [-13.71, -6.58, 0.0, 6.06, 11.62], "volume_change_per_unit_strain": 1.8, "band_gap_eV": [2.986, 3.073, 3.146, 3.145, 3.042], "rise_of_the_valence_top_beyond_its_mean_slope_meV": [14, 3, 0, 62, 158], "charge_+1": {"change_in_formation_energy_meV": [646, 328, 0, -280, -541], "the_same_at_the_conduction_band_meV": [486, 256, 0, -281, -645], "mean_distance_from_B_to_its_3_nearest_Si_Å": [1.935, 1.94, 1.946, 1.952, 1.958], "mean_distance_from_Si_to_its_4_nearest_Si_Å": [2.205, 2.213, 2.221, 2.229, 2.237]}, "charge_0": {"change_in_formation_energy_meV": [860, 431, 0, -430, -858], "mean_distance_from_B_to_its_4_nearest_Si_Å": [1.919, 1.929, 1.94, 1.951, 1.962], "mean_distance_from_Si_to_its_4_nearest_Si_Å": [2.156, 2.166, 2.176, 2.186, 2.197]}, "charge_-1": {"change_in_formation_energy_meV": [996, 498, 0, -555, -1132], "mean_distance_from_B_to_its_4_nearest_Si_Å": [1.883, 1.894, 1.904, 1.915, 1.927], "mean_distance_from_Si_to_its_4_nearest_Si_Å": [2.129, 2.139, 2.149, 2.159, 2.17]}, "(+1/0)_above_the_valence_band_eV": [1.282, 1.171, 1.068, 0.918, 0.751], "(0/-1)_above_the_valence_band_eV": [1.617, 1.547, 1.48, 1.356, 1.207]}, "uniaxial_stress_along_[1 0 0]_unless_another_is_named": {"strain_%": [-1.0, 0.0, 1.0], "stress_GPa": [-5.12, 0.0, 4.87], "volume_change_per_unit_strain": 0.71, "band_gap_eV": [3.04, 3.146, 3.068], "rise_of_the_valence_top_beyond_its_mean_slope_meV": [55, 0, 50], "charge_+1": {"direction": ["[1 1 0]", null, "[0 1 0]"], "change_in_formation_energy_meV": [-30, 0, -190], "the_same_at_the_conduction_band_meV": [-135, 0, -268], "mean_distance_from_B_to_its_3_nearest_Si_Å": [1.948, 1.946, 1.949], "mean_distance_from_Si_to_its_4_nearest_Si_Å": [2.22, 2.221, 2.226]}, "charge_0": {"direction": ["[1 1 0]", null, "[1 0 0]"], "change_in_formation_energy_meV": [70, 0, -222], "mean_distance_from_B_to_its_4_nearest_Si_Å": [1.938, 1.94, 1.944], "mean_distance_from_Si_to_its_4_nearest_Si_Å": [2.172, 2.176, 2.18]}, "charge_-1": {"direction": ["[1 1 0]", null, "[0 1 0]"], "change_in_formation_energy_meV": [133, 0, -251], "mean_distance_from_B_to_its_4_nearest_Si_Å": [1.901, 1.904, 1.91], "mean_distance_from_Si_to_its_4_nearest_Si_Å": [2.145, 2.149, 2.153]}, "(+1/0)_above_the_valence_band_eV": [1.168, 1.068, 1.036], "(0/-1)_above_the_valence_band_eV": [1.543, 1.48, 1.452]}}, "run_times": ["HSE06 relaxation and search for lower states of the perfect supercell, in the DFT code (400 atoms): 36 s on one H200.", "HSE06 relaxation and search for lower states, in the DFT code, 3 runs (400 atoms): 33 to 37 s each on one H100.", "HSE06 relaxations and searches for lower states under strain of the perfect supercell, in the DFT code, 4 runs (400 atoms): 63 to 113 s each on one H200.", "HSE06 relaxations and searches for lower states under strain of the perfect supercell, in the DFT code (400 atoms): 61 s on one H100.", "HSE06 relaxations and searches for lower states under strain, in the DFT code, 3 runs (400 atoms): 183 to 216 s each on one H100.", "DD-r²SCAN relaxation and search for lower states of the perfect supercell, in the DFT code (400 atoms): 45 s on one H100.", "DD-r²SCAN relaxation and search for lower states, in the DFT code, 3 runs (400 atoms): 47 to 55 s each on one H100.", "r²SCAN relaxation and search for lower states of the perfect supercell, in the DFT code (400 atoms): 122 s on 16 vCPUs (AMD EPYC).", "r²SCAN relaxation and search for lower states, in the DFT code, 3 runs (400 atoms): 177 to 509 s each on 16 vCPUs (AMD EPYC 9755)."]}